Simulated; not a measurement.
{"formula": "Nb3VTe6", "space_group": "P6_322", "property": "Bader charges", "method": {"name": "r²SCAN+rVV10, with Bader's analysis of the density", "program": "our DFT code", "known_error": "In our tests on over 100 crystals, our DFT code's and VASP's mean charges of an element differed by 0.01 e in the median, and by about 0.3 e at most, in perchlorates, where our DFT code's match a calculation with all the electrons."}, "notes": ["A Bader charge is not an oxidation state: in a salt it's usually smaller, and in an alloy it also counts how the atoms share the space.", "Our own script averages the atoms' charges, and gives any maximum of the density on a bond between two like atoms of a non-metal or metalloid to those atoms.", "Electrons between the atoms, as in an electride, count as an atom's unless the density has a maximum there.", "The values leave out spin–orbit coupling.", "The remaining notes are on the crystal's structure and ground state.", "r²SCAN+rVV10 can give a metal moments that are too large, or that the real one lacks, and can choose the wrong order."], "structure": {"cell": {"a": 6.49, "c": 13.537}, "sites": [["Nb", "2a", 0, 0, 0], ["Nb", "4f", "1/3", "2/3", 0.0021], ["V", "2c", "1/3", "2/3", 0.25], ["Te", "12i", 0.007, 0.3341, 0.8688]], "relaxed_in": "r²SCAN+rVV10", "starting_structure": "a guess, made by putting other elements into another crystal's structure, and relaxing or resizing it with learned potentials"}, "values": {"mean_charges_e": {"Nb": 1.12, "V": 1.1, "Te": -0.74}, "mean_basin_volumes_Å3": {"Nb": 16.3, "V": 11.9, "Te": 31.0}}, "ground_state": {"method": "r²SCAN+rVV10", "program": "our DFT code", "energy_above_hull_meV_per_atom": 0, "magnetic_order": "ferromagnetic"}, "run_times": {"this_property": ["Our DFT code, r²SCAN+rVV10 single point with Bader charges (20 atoms, 256 k-points, spin-polarised): 2.0 min on 16 vCPUs (Intel Xeon)."]}}